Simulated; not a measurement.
{"property": "how strain changes a point defect's energies", "host": "monoclinic HfO2", "formula": "HfO2", "defect": "Si on a site of Hf paired with an interstitial Cu", "symbol": "Si_Hf–Cu_i", "method": "Plane-wave PAW DFT, in a supercell of 144 sites with one k-point away from Γ, Gaussian smearing of 0.01 eV and no symmetry, at 0 K and without vibrations, dispersion or spin–orbit coupling. Each charge starts from its own lowest site, structure and spin, which a search of many sites, rebonded shapes and random moves had found in r²SCAN and HSE06, without strain and with an older build. HSE06 relaxed the atoms to 0.005 eV/Å without strain, and to 0.01 at each strain of the series. DD-r²SCAN and r²SCAN each moved the atoms again, without strain. Each method has its own lattice and elastic constants, and its cutoff's middle is 510 eV in HSE06, 570 eV in DD-r²SCAN and 570 eV in r²SCAN. DD-r²SCAN is a dielectric-dependent global hybrid on r²SCAN, whose 22.0% of exact exchange is the inverse of r²SCAN's optical permittivity. Each relaxed cell was searched for lower electronic states, with an open shell's net spin held. A strained one starts from the unstrained structure and magnetic order, so another form may come lower under strain. Dipoles come from the stress less the perfect supercell's, averaged over the defect's own symmetry. Charged formation energies have Kumagai and Oba's correction, with r²SCAN's static permittivity and its slope in the strain. Their dipoles take the band edge's own slope, in place of the program's estimated offset.", "known_error": "Against measurements, and as a share of their mean size, HSE06 missed the volumes of 12 dopants in Si, Ge, GaAs and diamond by 20% on average, the pressure shifts of 16 levels in Si, Ge, GaAs and InP by 19%, and the traceless dipoles of 6 defects in Si and diamond by 26%, with every clear sign right. Most of those levels' shifts are largely the band's own. No other host was checked, and so no oxide or nitride.", "definitions": "Strain and stress are positive in tension. The conventional cell's a lies along x and its b in the plane of x and y, and tensors are listed as xx, yy, zz, yz, xz and xy. The elastic dipole is minus the formation energy's slope in the strain, with the atoms' chemical potentials fixed. The relaxation volume is that energy's slope in the pressure, where 1 Å³ is 6.24 meV/GPa. It's the crystal's change of volume at a fixed number of sites. An atom's listed neighbours are only its nearest, and may leave out bonds that are over about a tenth longer. A charged defect's values depend on where its electrons go, and have the Fermi level tied to the valence band's top unless they name the conduction band. Where a strain splits either edge, dipoles and slopes take its mean, while the series takes the highest valence state and the lowest conduction one. Under biaxial strain the crystal is a film on the named plane with a free face, and under uniaxial stress a bar along the named direction with free sides, both by linear elasticity. The values hold only for the printed form and its copies under the host's symmetry. Any form on an unlike site or along an unlike bond wasn't strained, though it can lie close in energy and have slopes of the other sign.", "notes": ["By the search it can also take the charge -1 and 0, at which it wasn't strained.", "All the methods share a supercell and k-point that needn't have the host's symmetry. Where an unpaired electron has nearly equal orbitals to choose from, that can pick one or turn the dipole."], "host_crystal": {"space_group": "P2_1/c", "a_b_c_Å": {"HSE06": [5.127, 5.174, 5.302], "DD-r²SCAN": [5.102, 5.164, 5.274], "r²SCAN": [5.113, 5.182, 5.295]}, "β_in_HSE06_degrees": 99.6, "volume_per_atom_Å3": {"HSE06": 11.56, "DD-r²SCAN": 11.42, "r²SCAN": 11.53}, "bulk_modulus_GPa": {"HSE06": 209, "DD-r²SCAN": 202, "r²SCAN": 195}, "elastic_constants_in_HSE06_GPa": {"C11": 358, "C12": 180, "C13": 107, "C15": 45, "C22": 421, "C23": 174, "C25": -9, "C33": 305, "C35": 2, "C44": 97, "C46": -11, "C55": 101, "C66": 141}, "band_gap_eV": {"HSE06": 5.72, "DD-r²SCAN": 6.59, "r²SCAN": 4.59}, "gap_under_pressure_meV_per_GPa": {"HSE06": 0.4, "DD-r²SCAN": 7.8, "r²SCAN": 5.4}, "dipole_to_add_per_unit_charge_for_the_conduction_band_in_HSE06_eV": [0.9, 1.7, -2.1, 0.0, -2.7, 0.0]}, "states": [{"charge": 3, "net_spin_μB": 0, "structure_in_HSE06": {"point_group_within_0.1_Å": "1", "in_words": "One Si has 5 O at 1.65 to 1.85 Å, and lies 0.70 Å from a site of Hf, which in the perfect crystal has 7 neighbours at a mean 2.15 Å. One Cu lies between the sites, with 4 O at 1.79 to 1.83 Å and 1 Si at 2.55 Å. The host's other largest moves are O by 0.52 Å, O by 0.34 Å and O by 0.33 Å.", "nearest_atoms_Å": ["Cu 0.69 0.16 -1.07", "Si -0.67 -0.18 1.06", "O 0.06 -0.77 2.41", "O -1.61 1.19 1.54", "O -2.05 -1.19 1.26", "O 0.87 -0.70 -2.68", "O 0.74 0.86 0.61", "O 0.15 -1.29 -0.17", "O 1.38 1.63 -1.87", "O -2.02 -1.37 -1.51"]}, "Bader_charges_and_volumes_in_HSE06": "Si +3.28 e and 2.9 Å³; Cu +1.29 e and 8.2 Å³; the perfect host's Hf +2.77 e and 9.8 Å³; the perfect host's O -1.39 e and 12.5 Å³", "elastic_dipole_eV": {"HSE06": [-1.8, 2.5, 10.9, -2.5, 7.2, 6.5], "DD-r²SCAN": [-3.7, 1.7, 8.2, -2.5, 7.4, 7.1], "r²SCAN": [-2.2, 2.0, 8.5, -2.2, 7.1, 6.7]}, "relaxation_volume_Å3": {"HSE06": 2.7, "DD-r²SCAN": 0.8, "r²SCAN": 1.6}, "relaxation_volume_with_the_Fermi_level_at_the_conduction_band_Å3": {"HSE06": 2.8, "DD-r²SCAN": 4.6, "r²SCAN": 4.2}, "slopes_of_the_formation_energy": {"meV_per_%_of_biaxial_strain": {"(0 0 1)": {"HSE06": 119, "DD-r²SCAN": 120, "r²SCAN": 105}}, "meV_per_%_of_strain_under_uniaxial_stress": {"[1 0 0]": {"HSE06": 76, "DD-r²SCAN": 87, "r²SCAN": 74}}}}, {"charge": 2, "net_spin_μB": 1, "structure_in_HSE06": {"point_group_within_0.04_Å": "1", "in_words": "One Si has 5 O at 1.65 to 1.83 Å, and lies 0.70 Å from a site of Hf, which in the perfect crystal has 7 neighbours at a mean 2.15 Å. One Cu lies between the sites, with 4 O at 1.90 to 1.96 Å, 1 O at 2.23 Å, 1 Si at 2.52 Å and 1 Hf at 2.74 Å. The host's other largest moves are O by 0.47 Å and O by 0.32 Å. The largest moments, in μB, are 0.68 on Cu.", "nearest_atoms_Å": ["Cu 0.60 0.19 -1.10", "Si -0.58 -0.21 1.08", "O 0.09 -0.78 2.48", "O -2.01 -1.20 1.31", "O -1.57 1.18 1.56", "O 0.82 0.85 0.73", "O 0.20 -1.38 -0.10", "O 0.90 -0.74 -2.79", "O 1.44 1.71 -1.90", "O -1.34 1.30 -1.15", "Hf 2.81 0.27 -2.72", "O -1.99 -1.35 -1.46"]}, "Bader_charges_and_volumes_in_HSE06": "Si +3.27 e and 3.0 Å³; Cu +1.14 e and 8.8 Å³", "elastic_dipole_eV": {"HSE06": [-5.6, -1.9, 7.8, -3.0, 6.4, 7.0], "DD-r²SCAN": [-7.0, -2.6, 6.3, -3.0, 6.6, 7.5], "r²SCAN": [-5.4, -2.3, 6.4, -2.7, 6.4, 6.8]}, "relaxation_volume_Å3": {"HSE06": 0.0, "DD-r²SCAN": -1.1, "r²SCAN": -0.5}, "relaxation_volume_with_the_Fermi_level_at_the_conduction_band_Å3": {"HSE06": 0.2, "DD-r²SCAN": 1.4, "r²SCAN": 1.3}, "slopes_of_the_formation_energy": {"meV_per_%_of_biaxial_strain": {"(0 0 1)": {"HSE06": 168, "DD-r²SCAN": 176, "r²SCAN": 158}}, "meV_per_%_of_strain_under_uniaxial_stress": {"[1 0 0]": {"HSE06": 90, "DD-r²SCAN": 97, "r²SCAN": 83}}}}, {"charge": 1, "net_spin_μB": 0, "structure_in_HSE06": {"point_group_within_0.1_Å": "1", "in_words": "One Si has 5 O at 1.66 to 1.84 Å and 1 Cu at 2.39 Å, and lies 0.67 Å from a site of Hf, which in the perfect crystal has 7 neighbours at a mean 2.15 Å. One Cu lies between the sites, with 5 O at 1.95 to 2.22 Å, 1 Si at 2.39 Å and 1 Hf at 2.82 Å. The host's other largest moves are O by 0.38 Å, O by 0.33 Å, O by 0.31 Å and O by 0.30 Å.", "nearest_atoms_Å": ["Cu 0.35 0.23 -1.12", "Si -0.33 -0.23 1.12", "O 0.27 -0.80 2.57", "O 1.07 0.84 0.89", "O -1.81 -1.21 1.38", "O -1.38 1.17 1.62", "O 0.45 -1.48 0.02", "O -1.25 1.36 -1.11", "O 1.09 -0.82 -2.82", "O 1.63 1.76 -1.85", "O -1.82 -1.35 -1.36", "Hf -0.20 -2.33 -2.15"]}, "Bader_charges_and_volumes_in_HSE06": "Si +3.22 e and 3.2 Å³; Cu +0.66 e and 10.1 Å³", "elastic_dipole_eV": {"HSE06": [-5.6, -4.3, 6.1, -3.5, 8.4, 4.9], "DD-r²SCAN": [-6.2, -5.0, 5.3, -3.7, 8.6, 5.1], "r²SCAN": [-4.7, -3.9, 5.6, -3.1, 8.2, 4.7]}, "relaxation_volume_Å3": {"HSE06": -1.1, "DD-r²SCAN": -1.7, "r²SCAN": -1.0}, "relaxation_volume_with_the_Fermi_level_at_the_conduction_band_Å3": {"HSE06": -1.0, "DD-r²SCAN": -0.5, "r²SCAN": -0.1}, "slopes_of_the_formation_energy": {"meV_per_%_of_biaxial_strain": {"(0 0 1)": {"HSE06": 184, "DD-r²SCAN": 188, "r²SCAN": 165}}, "meV_per_%_of_strain_under_uniaxial_stress": {"[1 0 0]": {"HSE06": 88, "DD-r²SCAN": 89, "r²SCAN": 78}}}}], "levels": [{"transition": "(+3/+2)", "above_the_valence_band_eV": {"HSE06": 0.66, "DD-r²SCAN": 0.93, "r²SCAN": 0.34}, "growth_of_its_distance_from_the_valence_band_meV_per_GPa": {"HSE06": -16, "DD-r²SCAN": -12, "r²SCAN": -13}, "growth_of_its_distance_from_the_conduction_band_meV_per_GPa": {"HSE06": 17, "DD-r²SCAN": 20, "r²SCAN": 19}}, {"transition": "(+2/+1)", "above_the_valence_band_eV": {"HSE06": 2.58, "DD-r²SCAN": 3.18, "r²SCAN": 1.78}, "growth_of_its_distance_from_the_valence_band_meV_per_GPa": {"HSE06": -7, "DD-r²SCAN": -4, "r²SCAN": -3}, "growth_of_its_distance_from_the_conduction_band_meV_per_GPa": {"HSE06": 7, "DD-r²SCAN": 12, "r²SCAN": 9}}], "agreement_of_the_methods": "Each of the defect's volumes and slopes has 3 methods. Of the 16 that aren't close to zero, they differ on the sign of 1 (the volume of the charge +2), and their range is a median 32% of the largest size. They agree on the order of the charges' volumes.", "series_in_HSE06": {"hydrostatic_pressure": {"volume_change_%": [-1.5, 0.0, 1.5], "pressure_GPa": [3.05, 0.0, -3.16], "band_gap_eV": [5.732, 5.718, 5.723], "charge_+3": {"change_in_formation_energy_meV": [37, 0, -85], "the_same_at_the_conduction_band_meV": [78, 0, -70], "mean_distance_from_Si_to_its_4_nearest_O_Å": [1.723, 1.727, 1.73], "mean_distance_from_Cu_to_its_4_nearest_O_Å": [1.812, 1.814, 1.816]}, "charge_+2": {"change_in_formation_energy_meV": [-9, 0, -21], "the_same_at_the_conduction_band_meV": [19, 0, -11], "mean_distance_from_Si_to_its_5_nearest_O_Å": [1.757, 1.761, 1.764], "mean_distance_from_Cu_to_its_4_nearest_O_Å": [1.929, 1.932, 1.936]}, "charge_+1": {"change_in_formation_energy_meV": [-27, 0, 11], "the_same_at_the_conduction_band_meV": [-13, 0, 16], "mean_distance_from_Si_to_its_5_nearest_O_Å": [1.773, 1.778, 1.784], "mean_distance_from_Cu_to_its_4_nearest_O_Å": [2.063, 2.066, 2.073]}, "(+3/+2)_above_the_valence_band_eV": [0.609, 0.655, 0.719], "(+2/+1)_above_the_valence_band_eV": [2.56, 2.579, 2.611]}, "biaxial_strain_on_(0 0 1)": {"strain_%": [-2.0, -1.0, 0.0, 1.0, 2.0], "stress_GPa": [-8.91, -4.41, 0.0, 4.24, 8.28], "volume_change_per_unit_strain": 1.08, "band_gap_eV": [5.882, 5.782, 5.718, 5.67, 5.63], "rise_of_the_valence_top_beyond_its_mean_slope_meV": [-37, -8, 0, -7, -28], "charge_+3": {"change_in_formation_energy_meV": [-396, -157, 0, 82, 91], "the_same_at_the_conduction_band_meV": [95, 34, 0, -63, -173], "mean_distance_from_Si_to_its_4_nearest_O_Å": [1.717, 1.722, 1.727, 1.73, 1.733], "mean_distance_from_Cu_to_its_4_nearest_O_Å": [1.814, 1.814, 1.814, 1.813, 1.812]}, "charge_+2": {"change_in_formation_energy_meV": [-438, -193, 0, 140, 225], "the_same_at_the_conduction_band_meV": [-111, -65, 0, 44, 48], "mean_distance_from_Si_to_its_5_nearest_O_Å": [1.747, 1.754, 1.761, 1.766, 1.769], "mean_distance_from_Cu_to_its_4_nearest_O_Å": [1.939, 1.936, 1.932, 1.928, 1.924]}, "charge_+1": {"change_in_formation_energy_meV": [-433, -200, 0, 166, 294], "the_same_at_the_conduction_band_meV": [-270, -137, 0, 117, 206], "mean_distance_from_Si_to_its_5_nearest_O_Å": [1.758, 1.768, 1.778, 1.788, 1.796], "mean_distance_from_Cu_to_its_4_nearest_O_Å": [2.043, 2.054, 2.066, 2.079, 2.095]}, "(+3/+2)_above_the_valence_band_eV": [0.613, 0.619, 0.655, 0.714, 0.788], "(+2/+1)_above_the_valence_band_eV": [2.584, 2.571, 2.579, 2.604, 2.648]}, "uniaxial_stress_along_[1 0 0]": {"strain_%": [-1.0, 0.0, 1.0], "stress_GPa": [-2.48, 0.0, 2.59], "volume_change_per_unit_strain": 0.49, "band_gap_eV": [5.737, 5.718, 5.7], "charge_+3": {"change_in_formation_energy_meV": [-73, 0, 66], "the_same_at_the_conduction_band_meV": [-17, 0, 12], "mean_distance_from_Si_to_its_4_nearest_O_Å": [1.725, 1.727, 1.729], "mean_distance_from_Cu_to_its_4_nearest_O_Å": [1.815, 1.814, 1.812]}, "charge_+2": {"change_in_formation_energy_meV": [-90, 0, 84], "the_same_at_the_conduction_band_meV": [-52, 0, 47], "mean_distance_from_Si_to_its_5_nearest_O_Å": [1.758, 1.761, 1.762], "mean_distance_from_Cu_to_its_4_nearest_O_Å": [1.936, 1.932, 1.928]}, "charge_+1": {"change_in_formation_energy_meV": [-86, 0, 87], "the_same_at_the_conduction_band_meV": [-67, 0, 68], "mean_distance_from_Si_to_its_5_nearest_O_Å": [1.775, 1.778, 1.782], "mean_distance_from_Cu_to_its_4_nearest_O_Å": [2.068, 2.066, 2.066]}, "(+3/+2)_above_the_valence_band_eV": [0.638, 0.655, 0.672], "(+2/+1)_above_the_valence_band_eV": [2.582, 2.579, 2.582]}}, "run_times": ["HSE06 relaxation and search for lower states of the perfect supercell, in the DFT code (144 atoms): 42 s on one H200.", "HSE06 relaxation and search for lower states, in the DFT code, 3 runs (145 atoms): 1,398 to 4,741 s each on 16 vCPUs (AMD EPYC, Intel Xeon).", "HSE06 relaxations and searches for lower states under strain of the perfect supercell, in the DFT code, 2 runs (144 atoms): 76 to 92 s each on one H200.", "HSE06 relaxations and searches for lower states under strain of the perfect supercell, in the DFT code (144 atoms): 138 s on one H100.", "HSE06 relaxations and searches for lower states under strain, in the DFT code, 3 runs (145 atoms): 10,361 to 21,878 s each on 16 vCPUs (AMD EPYC, Intel Xeon).", "DD-r²SCAN relaxation and search for lower states of the perfect supercell, in the DFT code (144 atoms): 56 s on one H200.", "DD-r²SCAN relaxation and search for lower states, in the DFT code, 3 runs (145 atoms): 62 to 74 s each on one H100.", "r²SCAN relaxation and search for lower states of the perfect supercell, in the DFT code (144 atoms): 178 s on 16 vCPUs (AMD EPYC).", "r²SCAN relaxation and search for lower states, in the DFT code, 3 runs (145 atoms): 195 to 379 s each on 16 vCPUs (AMD EPYC, Intel Xeon)."]}